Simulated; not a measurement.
{"series": "Local modes of Ga_Hf–H_i in Hf₀.₅Zr₀.₅O₂ in hafnia's polar orthorhombic form, with Hf and Zr in alternate (001) planes, by charge", "what_changes": "the charge", "about": "These values are gathered from the members' own records, and the series may have further members that aren't given here. A pair of members is compared in the methods that have both. The methods disagree on it if two put it in opposite orders, each by more than any stated margin, and it's otherwise too close to tell if one is within that margin. Signs are counted likewise. A percentage is null where the mean size is within the margin. Agreement between methods doesn't show that they're right.", "quantities": [{"quantity": "the harmonic wavenumber of the highest local vibrational mode of the defect's light atoms and their neighbours, in cm⁻¹", "methods_and_checks": ["Plane-wave PAW DFT in VASP, by finite displacements, in cells of 64 to 224 sites. Each method relaxes the defect itself, on one fixed lattice. A mode counts as local only outside the host's phonon bands, so a defect with none may still vibrate faster than one whose mode lies in a gap between them. Another method's value is for the mode that is highest in r²SCAN, though it may not be that method's own highest. It's r²SCAN's value times their ratio, which may be from a smaller cell or fewer k-points. A small v is a vacancy. For modes of H, r²SCAN passed a check against 43 measured lines, mostly stretches, in Si, Ge, III–V and II–VI compounds and oxides. Taking the anharmonic fundamental where one is given, it was 3.3% off on average and 12% at worst, and its changes between defects in one host were 15% off, with the right sign in all 61 that were over 3%. Ten of those stretches have only a harmonic value, which was 5% too high on average. With the same anharmonic shifts, HSE06 was about 4% off (mostly too high), PBEsol 6% (mostly too low) and RPBE 3%."], "members": [{"member": "-2", "note": "In r²SCAN it lies 95% above the host's phonon bands. The light atom with the largest share is H (98%), which is nearest to Zr at 1.96 Å and Hf at 1.98 Å. Its form may be metastable in r²SCAN.", "r²SCAN": 1532.0, "HSE06": 1532.0, "PBEsol": 1474.0, "RPBE": 1518.0}, {"member": "0", "note": "In r²SCAN it lies 342% above the host's phonon bands. The light atom with the largest share is H (94%), which is nearest to O at 0.98 Å and Zr at 2.44 Å.", "r²SCAN": 3462.0, "HSE06": 3562.0, "PBEsol": 3219.0, "RPBE": 3334.0}], "agreement": {"margin": 10.0, "all methods": {"on_each_member's_sign": {"agree": 2, "disagree": 0}, "on_each_pair's_order": {"agree": 1, "disagree": 0}}, "HSE06 against r²SCAN": {"on_each_member's_sign": {"agree": 2, "disagree": 0}, "on_each_pair's_order": {"agree": 1, "disagree": 0}, "mean_difference": 50.0, "mean_absolute_difference_as_percent_of_the_mean_size": 2.0, "mean_absolute_difference_in_changes_between_members_as_percent_of_their_mean_size": 5.2}, "PBEsol against r²SCAN": {"on_each_member's_sign": {"agree": 2, "disagree": 0}, "on_each_pair's_order": {"agree": 1, "disagree": 0}, "mean_difference": -150.0, "mean_absolute_difference_as_percent_of_the_mean_size": 6.0, "mean_absolute_difference_in_changes_between_members_as_percent_of_their_mean_size": 9.6}, "RPBE against r²SCAN": {"on_each_member's_sign": {"agree": 2, "disagree": 0}, "on_each_pair's_order": {"agree": 1, "disagree": 0}, "mean_difference": -71.0, "mean_absolute_difference_as_percent_of_the_mean_size": 2.8, "mean_absolute_difference_in_changes_between_members_as_percent_of_their_mean_size": 5.9}}}]}